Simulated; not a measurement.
{"formula": "Ra2OI2", "space_group": "Ibam", "property": "orbital make-up of the electronic states", "method": {"name": "r²SCAN+rVV10, with Löwdin's projections of the states", "program": "our DFT code", "known_error": "In our tests on 61 crystals, our DFT code and VASP agreed within 0.05 eV on a centre and 1 point on a share nine times in ten, but another choice of orbitals often changes a share by 10 to 60% of itself, and typically moves a centre by 0.1 eV, or by 0.3 for an early metal's d and 0.7 for a metal's p."}, "notes": ["Our DFT code projects the states on free atoms' orbitals, made orthogonal by Löwdin's method, and our own script averages over energy, so counts and shares are approximate.", "A shell's centre is the mean energy of the middle 80% of its filled states, over all its element's atoms, and its marks are the means around their 10% and 90% points. Its count includes its share of the bonds, so a formally empty shell has one too.", "What a shell has below the lowest energy that is counted, as in the 2s bands of N, O and F, is left out, so its count can be short.", "Energies are from the valence-band top, and states are counted down to −12 eV. A shell may have gaps between its marks, so its centre is a mean and needn't be a level. Weight in a distant band can pull a mark far out, and the centre too.", "The shares of the highest filled and the lowest empty state are means over any states that are degenerate with them. Those within 0.3 eV can differ, since a flatter band nearby can outweigh that state.", "The rest of the states lies in shells that aren't named, such as most elements' outer s, or in no orbital, as between the atoms. Most metals' empty p shells aren't projected on, so their neighbours' counts and shares take in part of that weight.", "The empty d shell of Ra is projected on for the shares, and not for the counts.", "The d shell of Ra is wide enough to take in part of the neighbours' states, so its weight in the filled states can be too high.", "These states are calculated without spin–orbit coupling, which would split I 5p.", "The remaining notes are on the crystal's structure and ground state.", "Nearly all the compounds of Ra from which the hull is built are copies of like elements' compounds, so a missing competing phase is likelier than usual.", "The gap in r²SCAN+rVV10 is typically 20 to 30% too narrow, by our tests."], "structure": {"cell": {"a": 7.592, "b": 14.398, "c": 6.977}, "sites": [["Ra", "8j", 0.1753, 0.0953, 0], ["O", "4a", 0, 0, 0.25], ["I", "8j", 0.1626, 0.3509, 0]], "relaxed_in": "r²SCAN+rVV10", "starting_structure": "a guess, made by putting other elements into another crystal's structure, with its cell estimated from like compounds, by learned potentials and a fit to DFT's volumes"}, "values": {"filled_shells": {"O 2p": {"electrons_per_atom": 5.5, "centre_eV": -0.4, "lower_mark_eV": -2.5, "upper_mark_eV": -0.2}, "I 5p": {"electrons_per_atom": 5.7, "centre_eV": -1.67, "lower_mark_eV": -2.3, "upper_mark_eV": -0.9}}, "shares_within_0.3_eV_of_the_valence_band_top_percent": {"O 2p": 68, "I 5p": 19, "Ra 6d": 7, "the rest": 6}, "shares_within_0.3_eV_of_the_conduction_band_bottom_percent": {"Ra 6d": 85, "I 5p": 1, "the rest": 13}, "shares_of_the_highest_filled_state_percent": {"O 2p": 62, "I 5p": 29, "Ra 6d": 4, "the rest": 4}, "shares_of_the_lowest_empty_state_percent": {"Ra 6d": 94, "the rest": 6}}, "ground_state": {"method": "r²SCAN+rVV10", "program": "our DFT code", "energy_above_hull_meV_per_atom": 0, "magnetic_order": "none"}, "run_times": {"this_property": ["Our DFT code, r²SCAN+rVV10 single point with density of states, 2 runs (10 atoms, 4×4×4 k-mesh, 9×9×9 k-mesh for the density of states): 40 to 45 s each on 16 vCPUs (Intel Xeon).", "Of these, the runs added for the analysis of the shells (methods run: r²SCAN+rVV10) used 12 vCPU-minutes.", "Of these, the runs added for the analysis of the band edges (methods run: r²SCAN+rVV10) used 11 vCPU-minutes.", "A calculation may also rest on runs that weren't added for it."]}}